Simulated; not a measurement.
{"series": "Wet etching by F⁻, with 3 further water molecules: SiH(OH) in a ring of SiH₂", "what_changes": "the ring's size", "about": "These values are gathered from the members' own records, and the series may have further members that aren't given here. A pair of members is compared in the methods that have both. The methods disagree on it if two put it in opposite orders, each by more than any stated margin, and it's otherwise too close to tell if one is within that margin. Signs are counted likewise. A percentage is null where the mean size is within the margin. Agreement between methods doesn't show that they're right.", "quantities": [{"quantity": "the free-energy barrier at 25 °C, in kJ/mol, as the largest rise from the separate reactants, their complex or an intermediate", "methods_and_checks": ["Each cluster is a free molecule, whose name gives the bond that breaks after a dash, or as atoms 1 and 2 of its SMILES, and one step's rate isn't a film's etch rate. The functionals' values are def2-TZVPD single points by PySCF 2.15.1, in SMD water unless another continuum is named, on B3LYP-D4's structures, which a learned potential proposed, and with B3LYP-D4's vibrations. Any CCSD(T) is Psi4 1.11's DLPNO, with MP2's correction to the basis limit and ωB97M-V's solvation. The separate reactants are the cluster alone, and the etchant with its waters, each at 1 mol/L but for water, which is pure. Every method's barrier is along the path whose top is the lowest found by ωB97M-V, though it may start from a minimum beside that path, and every method's highest free energy is on that same path, which needn't be the lowest by the other methods. These calculations missed their check against measurements. ωB97M-V's barriers are 13 kJ/mol (17%) off on average for molecules in water, and order 49 of 53 clearly different pairs rightly, but its differences are about as far off as the measured ones are large. Against films' etch rates it's 27 kJ/mol (30%) off for Si, Ge and their compounds, and 44 (54%) too low for metals' oxides. It orders only 24 of 35 clear pairs of films rightly, and wrongly makes nitride faster than silica in dilute HF, and Ge slower than Si in H₂O₂."], "members": [{"member": "SiH(OH)–SiH₂ in the ring SiH(OH)(SiH₂)₃", "note": "Associative.", "ωB97M-V": 34.3, "PBE0-D3(BJ)": 41.8, "r²SCAN-D4": 33.7, "LC-ωPBE-D3(BJ)": 44.0, "CCSD(T)": 41.9, "ωB97M-V in C-PCM": 32.1}, {"member": "SiH(OH)–SiH₂ in the ring SiH(OH)(SiH₂)₄", "note": "Associative.", "ωB97M-V": 36.4, "PBE0-D3(BJ)": 43.6, "r²SCAN-D4": 38.2, "LC-ωPBE-D3(BJ)": 61.7, "ωB97M-V in C-PCM": 31.5}, {"member": "SiH(OH)–SiH₂ in the ring SiH(OH)(SiH₂)₅", "note": "Associative. Its record lists a doubt.", "ωB97M-V": 43.6, "PBE0-D3(BJ)": 51.9, "r²SCAN-D4": 45.0, "LC-ωPBE-D3(BJ)": 73.1, "ωB97M-V in C-PCM": 37.9}], "agreement": {"margin": 4.0, "all methods": {"on_each_member's_sign": {"agree": 3, "disagree": 0}, "on_each_pair's_order": {"agree": 2, "disagree": 0, "too_close_to_tell": 1}}, "PBE0-D3(BJ) against ωB97M-V": {"on_each_member's_sign": {"agree": 3, "disagree": 0}, "on_each_pair's_order": {"agree": 2, "disagree": 0, "too_close_to_tell": 1}, "mean_difference": 7.67, "mean_absolute_difference_as_percent_of_the_mean_size": 20.1, "mean_absolute_difference_in_changes_between_members_as_percent_of_their_mean_size": 11.8}, "r²SCAN-D4 against ωB97M-V": {"on_each_member's_sign": {"agree": 3, "disagree": 0}, "on_each_pair's_order": {"agree": 2, "disagree": 0, "too_close_to_tell": 1}, "mean_difference": 0.867, "mean_absolute_difference_as_percent_of_the_mean_size": 3.3, "mean_absolute_difference_in_changes_between_members_as_percent_of_their_mean_size": 25.8}, "LC-ωPBE-D3(BJ) against ωB97M-V": {"on_each_member's_sign": {"agree": 3, "disagree": 0}, "on_each_pair's_order": {"agree": 2, "disagree": 0, "too_close_to_tell": 1}, "mean_difference": 21.5, "mean_absolute_difference_as_percent_of_the_mean_size": 56.4, "mean_absolute_difference_in_changes_between_members_as_percent_of_their_mean_size": 212.9}, "ωB97M-V in C-PCM against ωB97M-V": {"on_each_member's_sign": {"agree": 3, "disagree": 0}, "on_each_pair's_order": {"agree": 2, "disagree": 0, "too_close_to_tell": 1}, "mean_difference": -4.27, "mean_absolute_difference_as_percent_of_the_mean_size": 11.2, "mean_absolute_difference_in_changes_between_members_as_percent_of_their_mean_size": 37.6}}}, {"quantity": "the path's highest free energy above the separate reactants at 25 °C, in kJ/mol", "methods_and_checks": ["Each cluster is a free molecule, whose name gives the bond that breaks after a dash, or as atoms 1 and 2 of its SMILES, and one step's rate isn't a film's etch rate. The functionals' values are def2-TZVPD single points by PySCF 2.15.1, in SMD water unless another continuum is named, on B3LYP-D4's structures, which a learned potential proposed, and with B3LYP-D4's vibrations. Any CCSD(T) is Psi4 1.11's DLPNO, with MP2's correction to the basis limit and ωB97M-V's solvation. The separate reactants are the cluster alone, and the etchant with its waters, each at 1 mol/L but for water, which is pure. Every method's barrier is along the path whose top is the lowest found by ωB97M-V, though it may start from a minimum beside that path, and every method's highest free energy is on that same path, which needn't be the lowest by the other methods. These calculations missed their check against measurements. ωB97M-V's barriers are 13 kJ/mol (17%) off on average for molecules in water, and order 49 of 53 clearly different pairs rightly, but its differences are about as far off as the measured ones are large. Against films' etch rates it's 27 kJ/mol (30%) off for Si, Ge and their compounds, and 44 (54%) too low for metals' oxides. It orders only 24 of 35 clear pairs of films rightly, and wrongly makes nitride faster than silica in dilute HF, and Ge slower than Si in H₂O₂."], "members": [{"member": "SiH(OH)–SiH₂ in the ring SiH(OH)(SiH₂)₃", "ωB97M-V": 34.3, "PBE0-D3(BJ)": 41.8, "r²SCAN-D4": 33.7, "LC-ωPBE-D3(BJ)": 44.0, "CCSD(T)": 41.9, "ωB97M-V in C-PCM": 32.1}, {"member": "SiH(OH)–SiH₂ in the ring SiH(OH)(SiH₂)₄", "ωB97M-V": 36.4, "PBE0-D3(BJ)": 43.6, "r²SCAN-D4": 38.2, "LC-ωPBE-D3(BJ)": 61.7, "ωB97M-V in C-PCM": 31.5}, {"member": "SiH(OH)–SiH₂ in the ring SiH(OH)(SiH₂)₅", "ωB97M-V": 43.6, "PBE0-D3(BJ)": 51.9, "r²SCAN-D4": 45.0, "LC-ωPBE-D3(BJ)": 73.1, "ωB97M-V in C-PCM": 37.9}], "agreement": {"margin": 4.0, "all methods": {"on_each_member's_sign": {"agree": 3, "disagree": 0}, "on_each_pair's_order": {"agree": 2, "disagree": 0, "too_close_to_tell": 1}}, "PBE0-D3(BJ) against ωB97M-V": {"on_each_member's_sign": {"agree": 3, "disagree": 0}, "on_each_pair's_order": {"agree": 2, "disagree": 0, "too_close_to_tell": 1}, "mean_difference": 7.67, "mean_absolute_difference_as_percent_of_the_mean_size": 20.1, "mean_absolute_difference_in_changes_between_members_as_percent_of_their_mean_size": 11.8}, "r²SCAN-D4 against ωB97M-V": {"on_each_member's_sign": {"agree": 3, "disagree": 0}, "on_each_pair's_order": {"agree": 2, "disagree": 0, "too_close_to_tell": 1}, "mean_difference": 0.867, "mean_absolute_difference_as_percent_of_the_mean_size": 3.3, "mean_absolute_difference_in_changes_between_members_as_percent_of_their_mean_size": 25.8}, "LC-ωPBE-D3(BJ) against ωB97M-V": {"on_each_member's_sign": {"agree": 3, "disagree": 0}, "on_each_pair's_order": {"agree": 2, "disagree": 0, "too_close_to_tell": 1}, "mean_difference": 21.5, "mean_absolute_difference_as_percent_of_the_mean_size": 56.4, "mean_absolute_difference_in_changes_between_members_as_percent_of_their_mean_size": 212.9}, "ωB97M-V in C-PCM against ωB97M-V": {"on_each_member's_sign": {"agree": 3, "disagree": 0}, "on_each_pair's_order": {"agree": 2, "disagree": 0, "too_close_to_tell": 1}, "mean_difference": -4.27, "mean_absolute_difference_as_percent_of_the_mean_size": 11.2, "mean_absolute_difference_in_changes_between_members_as_percent_of_their_mean_size": 37.6}}}]}